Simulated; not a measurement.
{"series": "Paramagnetic defects on a site of N in β-Si₃N₄, at the charge -2", "what_changes": "what is there (a small v is a vacancy)", "about": "These values are gathered from the members' own records, and the series may have further members that aren't given here. A pair of members is compared in the methods that have both. The methods disagree on it if two put it in opposite orders, each by more than any stated margin, and it's otherwise too close to tell if one is within that margin. Signs are counted likewise. A percentage is null where the mean size is within the margin. Agreement between methods doesn't show that they're right.", "quantities": [{"quantity": "the principal hyperfine coupling of ¹⁴N, for the shell and along the axis where it's largest in HSE06, in MHz", "methods_and_checks": ["These are calculated by DFT in VASP, in HSE06, a dielectric-dependent PBE0, r²SCAN and PBEsol, all at HSE06's static structure, with no spin–orbit coupling. Even in the hybrids, a small isotropic part can be off by tens of per cent or more for that reason, as each record's tests on radicals show. Each cell has one k-point. For the same spin density a coupling goes as 1/S. Against measured couplings, HSE06's median error in size was 7% for nuclei other than transition-metal guests' own, which passed our check, and 39% for those, which missed it: d³ and d⁵ ions were too small, and the d⁷ and d⁸ ions of Co, Ni and Cu too large."], "members": [{"member": "Ge_N, S = 1/2", "note": "on site 2 of N's 2 kinds (3 Si at a mean 1.74 Å in the crystal); never the lowest charge", "HSE06": 73.2, "DD-PBE0": 73.4, "r²SCAN": 76.8, "PBEsol": 67.6}, {"member": "O_N, S = 1/2", "note": "on site 2 of N's 2 kinds (3 Si at a mean 1.74 Å in the crystal); never the lowest charge", "HSE06": 46.3, "DD-PBE0": 46.4, "r²SCAN": 48.2, "PBEsol": 44.5}, {"member": "S_N, S = 1/2", "note": "on site 2 of N's 2 kinds (3 Si at a mean 1.74 Å in the crystal); never the lowest charge", "HSE06": 50.5, "DD-PBE0": 50.6, "r²SCAN": 52.4, "PBEsol": 45.2}, {"member": "Se_N, S = 1/2", "note": "on site 2 of N's 2 kinds (3 Si at a mean 1.74 Å in the crystal); never the lowest charge", "HSE06": 47.9, "DD-PBE0": 48.0, "r²SCAN": 49.8, "PBEsol": 43.0}, {"member": "v_N, S = 1/2", "note": "on site 2 of N's 2 kinds (3 Si at a mean 1.74 Å in the crystal)", "HSE06": 48.3, "DD-PBE0": 48.3, "r²SCAN": 50.9, "PBEsol": 46.4}], "agreement": {"margin": 1.0, "all methods": {"on_each_member's_sign": {"agree": 5, "disagree": 0}, "on_each_pair's_order": {"agree": 6, "disagree": 2, "too_close_to_tell": 2}}, "DD-PBE0 against HSE06": {"on_each_member's_sign": {"agree": 5, "disagree": 0}, "on_each_pair's_order": {"agree": 9, "disagree": 0, "too_close_to_tell": 1}, "mean_difference": 0.1, "mean_absolute_difference_as_percent_of_the_mean_size": 0.2, "mean_absolute_difference_in_changes_between_members_as_percent_of_their_mean_size": 0.7}, "r²SCAN against HSE06": {"on_each_member's_sign": {"agree": 5, "disagree": 0}, "on_each_pair's_order": {"agree": 9, "disagree": 0, "too_close_to_tell": 1}, "mean_difference": 2.38, "mean_absolute_difference_as_percent_of_the_mean_size": 4.5, "mean_absolute_difference_in_changes_between_members_as_percent_of_their_mean_size": 7.3}, "PBEsol against HSE06": {"on_each_member's_sign": {"agree": 5, "disagree": 0}, "on_each_pair's_order": {"agree": 6, "disagree": 2, "too_close_to_tell": 2}, "mean_difference": -3.9, "mean_absolute_difference_as_percent_of_the_mean_size": 7.3, "mean_absolute_difference_in_changes_between_members_as_percent_of_their_mean_size": 19.5}}}, {"quantity": "the principal hyperfine coupling of ²⁹Si, for the shell and along the axis where it's largest in HSE06, in MHz", "methods_and_checks": ["These are calculated by DFT in VASP, in HSE06, a dielectric-dependent PBE0, r²SCAN and PBEsol, all at HSE06's static structure, with no spin–orbit coupling. Even in the hybrids, a small isotropic part can be off by tens of per cent or more for that reason, as each record's tests on radicals show. Each cell has one k-point. For the same spin density a coupling goes as 1/S. Against measured couplings, HSE06's median error in size was 7% for nuclei other than transition-metal guests' own, which passed our check, and 39% for those, which missed it: d³ and d⁵ ions were too small, and the d⁷ and d⁸ ions of Co, Ni and Cu too large."], "members": [{"member": "Ge_N, S = 1/2", "note": "on site 2 of N's 2 kinds (3 Si at a mean 1.74 Å in the crystal); never the lowest charge", "HSE06": -415.0, "DD-PBE0": -414.0, "r²SCAN": -418.0, "PBEsol": -407.0}, {"member": "O_N, S = 1/2", "note": "on site 2 of N's 2 kinds (3 Si at a mean 1.74 Å in the crystal); never the lowest charge", "HSE06": -344.0, "DD-PBE0": -344.0, "r²SCAN": -354.0, "PBEsol": -332.0}, {"member": "S_N, S = 1/2", "note": "on site 2 of N's 2 kinds (3 Si at a mean 1.74 Å in the crystal); never the lowest charge", "HSE06": -511.0, "DD-PBE0": -510.0, "r²SCAN": -525.0, "PBEsol": -463.0}, {"member": "Se_N, S = 1/2", "note": "on site 2 of N's 2 kinds (3 Si at a mean 1.74 Å in the crystal); never the lowest charge", "HSE06": -512.0, "DD-PBE0": -511.0, "r²SCAN": -530.0, "PBEsol": -461.0}, {"member": "v_N, S = 1/2", "note": "on site 2 of N's 2 kinds (3 Si at a mean 1.74 Å in the crystal)", "HSE06": -575.0, "DD-PBE0": -574.0, "r²SCAN": -574.0, "PBEsol": -512.0}], "agreement": {"margin": 1.0, "all methods": {"on_each_member's_sign": {"agree": 5, "disagree": 0}, "on_each_pair's_order": {"agree": 9, "disagree": 1}}, "DD-PBE0 against HSE06": {"on_each_member's_sign": {"agree": 5, "disagree": 0}, "on_each_pair's_order": {"agree": 9, "disagree": 0, "too_close_to_tell": 1}, "mean_difference": 0.8, "mean_absolute_difference_as_percent_of_the_mean_size": 0.2, "mean_absolute_difference_in_changes_between_members_as_percent_of_their_mean_size": 0.4}, "r²SCAN against HSE06": {"on_each_member's_sign": {"agree": 5, "disagree": 0}, "on_each_pair's_order": {"agree": 9, "disagree": 0, "too_close_to_tell": 1}, "mean_difference": -8.8, "mean_absolute_difference_as_percent_of_the_mean_size": 2.0, "mean_absolute_difference_in_changes_between_members_as_percent_of_their_mean_size": 8.8}, "PBEsol against HSE06": {"on_each_member's_sign": {"agree": 5, "disagree": 0}, "on_each_pair's_order": {"agree": 9, "disagree": 0, "too_close_to_tell": 1}, "mean_difference": 36.4, "mean_absolute_difference_as_percent_of_the_mean_size": 7.7, "mean_absolute_difference_in_changes_between_members_as_percent_of_their_mean_size": 26.7}}}]}